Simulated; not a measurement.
{"material": "amorphous Ga₁₀Ge₅Sb₅Te₈₀", "family": "chalcogenide glasses", "design": {"Ge": 5, "As": 0, "Sb": 5, "Si": 0, "Ga": 10, "chalcogens": {"Te": 100}}, "nominal_atomic_percent": {"Ga": 10, "Ge": 5, "Sb": 5, "Te": 80.0}, "method": "One small cell of this glass, which a learned potential quenched from the melt. r²SCAN-D3 in the DFT code relaxed the atoms without spin, in a cell whose volume the potential had set, and HSE06 was run on the result. A gap lies between a cell's highest filled and lowest empty levels at Γ. The gap without tail states leaves about four orbitals per hundred atoms out of each band. The formation energy is from the elements' crystals, with no correction. The quench is many orders of magnitude faster than any real melt's, and the glass has no hydrogen or pores, so a deposited film may be denser or lighter. This composition may crystallise or unmix when it is really melted. In tests r²SCAN-D3 lowered the potential's resting cells by 20 to 75 meV/atom, so the potential's structures are approximate.", "check_against_measurements": "None of these values has been checked against measurements.", "atoms_in_the_cell": {"Ga": 8, "Ge": 4, "Sb": 4, "Te": 64}, "shows_crystalline_order": false, "formation_energy_ev_per_atom": -0.008, "r2scan_gap_ev": 0.16, "r2scan_gap_without_tail_states_ev": 0.875, "hse06_gap_ev": 0.221, "hse06_gap_without_tail_states_ev": 1.176, "relaxation": {"converged": true, "steps": 34, "energy_change_ev": -4.108, "largest_force_left_ev_per_angstrom": 0.038}, "structure_from_the_learned_potential": {"cubic_cell_side_angstrom": 14.128, "positions_angstrom": {"Ga": [[10.12, 1.381, 12.558], [9.712, 7.919, 13.324], [10.289, 0.941, 5.782], [12.423, 7.901, 10.269], [11.919, 4.092, 4.891], [10.32, 4.615, 11.557], [9.396, 11.37, 5.217], [1.355, 9.758, 8.655]], "Ge": [[3.473, 2.49, 12.876], [7.044, 1.768, 11.53], [13.763, 2.307, 13.094], [2.063, 13.211, 13.604]], "Sb": [[8.613, 8.842, 9.004], [13.165, 13.521, 3.815], [4.456, 1.73, 7.826], [4.49, 9.684, 0.097]], "Te": [[13.814, 7.896, 3.278], [3.86, 9.539, 7.849], [1.445, 4.166, 12.906], [11.399, 12.739, 6.325], [5.628, 12.215, 4.343], [2.629, 6.154, 5.917], [14.005, 3.701, 3.352], [11.945, 6.552, 5.834], [11.351, 3.43, 13.759], [2.359, 10.393, 5.021], [12.033, 10.815, 1.951], [7.936, 9.77, 14.079], [12.201, 5.314, 9.938], [3.544, 13.238, 7.244], [0.741, 11.055, 12.88], [11.867, 9.077, 12.517], [9.28, 2.515, 10.223], [0.936, 7.93, 10.421], [10.793, 9.456, 4.062], [3.079, 5.318, 8.852], [1.607, 12.327, 3.174], [7.761, 1.067, 6.564], [0.837, 13.648, 7.503], [0.589, 11.98, 9.817], [1.73, 9.174, 0.576], [6.16, 5.163, 8.051], [6.108, 13.855, 10.177], [6.726, 2.561, 4.468], [4.258, 1.739, 1.155], [11.326, 9.286, 8.309], [8.135, 12.562, 3.188], [11.732, 2.657, 7.059], [14.116, 9.765, 6.403], [10.436, 1.196, 3.141], [8.604, 6.82, 5.308], [8.659, 10.905, 10.957], [0.072, 5.797, 7.258], [13.342, 1.158, 10.768], [10.268, 6.74, 1.484], [3.423, 4.367, 2.11], [8.424, 6.372, 11.703], [12.984, 6.2, 1.215], [4.011, 2.422, 5.103], [7.893, 0.878, 13.813], [7.698, 8.574, 2.498], [11.699, 13.489, 12.177], [7.545, 10.446, 6.865], [9.745, 3.861, 3.43], [8.976, 5.201, 7.568], [5.384, 3.771, 11.591], [0.558, 1.545, 5.003], [4.863, 8.308, 10.19], [2.898, 0.345, 11.459], [4.35, 12.744, 0.636], [5.772, 5.714, 1.525], [4.433, 10.659, 11.553], [10.289, 12.539, 0.755], [5.723, 6.498, 5.626], [8.613, 13.101, 9.194], [5.172, 9.574, 3.545], [0.355, 0.545, 0.859], [1.953, 2.805, 8.723], [4.895, 6.878, 13.305], [2.404, 7.161, 3.146]]}}, "structure_relaxed_by_dft": {"cubic_cell_side_angstrom": 14.128, "positions_angstrom": {"Ga": [[10.337, 0.793, 12.76], [9.427, 7.672, 13.534], [10.021, 0.829, 5.606], [12.699, 8.13, 10.39], [10.747, 4.555, 4.538], [10.328, 4.397, 11.835], [10.193, 11.124, 5.088], [1.655, 9.955, 8.456]], "Ge": [[3.469, 2.187, 12.878], [7.239, 1.445, 11.533], [13.871, 2.275, 12.728], [1.953, 13.067, 13.523]], "Sb": [[9.014, 8.715, 9.053], [13.135, 13.991, 3.667], [4.691, 2.507, 7.987], [4.488, 9.038, 0.175]], "Te": [[13.781, 6.906, 3.16], [4.296, 10.157, 7.784], [1.626, 4.087, 12.748], [11.778, 13.007, 6.137], [6.269, 12.565, 4.793], [1.936, 6.352, 6.345], [12.904, 3.802, 3.145], [11.127, 6.861, 5.756], [11.519, 2.951, 13.848], [1.752, 10.464, 4.0], [12.867, 11.313, 2.03], [7.796, 9.551, 0.227], [12.654, 5.576, 11.154], [4.229, 13.398, 7.907], [0.733, 10.873, 12.681], [11.36, 9.25, 12.528], [9.559, 2.179, 10.444], [1.221, 8.288, 10.47], [11.521, 9.396, 3.619], [1.789, 5.343, 9.038], [1.756, 13.359, 3.914], [7.705, 0.454, 6.757], [1.551, 13.411, 7.195], [0.798, 12.151, 9.595], [1.605, 9.071, 0.449], [5.222, 5.421, 8.779], [6.651, 13.232, 10.322], [6.761, 2.167, 4.16], [4.404, 1.76, 1.168], [11.692, 9.447, 8.438], [8.713, 12.293, 3.059], [10.921, 3.031, 6.728], [0.228, 9.828, 6.202], [9.537, 0.944, 3.046], [8.268, 6.672, 6.293], [9.11, 10.522, 11.339], [13.393, 5.756, 7.745], [13.125, 1.346, 10.371], [10.604, 6.27, 1.289], [3.873, 4.402, 1.866], [8.369, 6.05, 11.831], [13.058, 6.562, 14.104], [4.332, 2.991, 5.257], [7.985, 0.642, 13.882], [7.851, 8.969, 3.008], [11.974, 13.29, 11.538], [8.245, 10.122, 6.651], [8.58, 4.244, 3.084], [8.453, 4.212, 7.711], [5.453, 3.343, 11.585], [13.929, 2.328, 5.201], [5.434, 9.075, 10.034], [2.824, 0.146, 11.37], [4.081, 12.481, 0.744], [5.895, 5.807, 0.721], [4.657, 11.064, 12.367], [10.686, 12.33, 0.713], [4.976, 6.731, 6.447], [8.855, 12.942, 8.746], [5.365, 10.015, 3.708], [0.285, 0.605, 0.554], [1.897, 2.613, 8.391], [4.704, 6.843, 12.526], [2.311, 7.264, 3.349]]}}, "run_times": ["a learned potential's quench at 0.5 K/ps in LAMMPS, 4 melts to a run, 4 runs (400 atoms): 4,066 to 5,079 s each on 4 vCPUs (Intel Xeon).", "a learned potential's quench of 6 small cells in LAMMPS (80 atoms): 206 s on 4 vCPUs (AMD EPYC).", "r²SCAN-D3 relaxation, 6 runs (80 atoms): 283 to 1,072 s each on 16 vCPUs (AMD EPYC, Intel Xeon).", "r²SCAN-D3 single point, 6 runs (80 atoms): 10 to 24 s each on 16 vCPUs (AMD EPYC, Intel Xeon).", "HSE06 single point, 6 runs (80 atoms): 31 to 56 s each on 16 vCPUs (AMD EPYC, Intel Xeon)."]}